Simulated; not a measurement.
{"formula": "AgMnCrS4", "space_group": "Imma", "property": "band gap", "method": {"name": "HSE06, without phonons or spin–orbit coupling", "program": "dft", "known_error": "In our tests HSE06 and r²SCAN disagreed on which magnets are half-metals, as on Co₂MnSi and Co₂FeSi, and we have no test of one spin's gap against measurement."}, "notes": ["HSE06 exaggerates a metal's splitting of the spins, and can make a half-metal of one that really has no such gap, or no moments.", "The calculation keeps the crystal's symmetry, so it could miss a gap that needs orbitals or charges to order, or atoms to pair.", "The remaining notes are on the crystal's structure and ground state.", "Without a U, r²SCAN can turn an insulating sulfide or selenide with moments into a metal, as r²SCAN did GaV₄S₈ in our tests, though most such metals had no gap in HSE06 either.", "r²SCAN can give a metal moments that are too large, or that the real one lacks, and can choose the wrong order."], "values": {"band_gap_eV": 0.0, "gap_of_one_spin_eV": 1.74}, "structure": {"cell": {"a": 7.204, "b": 7.177, "c": 10.096}, "sites": [["Ag", "4e", 0, 0.25, 0.6218], ["Mn", "4c", 0.25, 0.25, 0.25], ["Cr", "4a", 0, 0, 0], ["S", "8h", 0, 0.0302, 0.2381], ["S", "8i", 0.2209, 0.25, 0.0156]], "relaxed_in": "r²SCAN", "starting_structure": "a guess, made by putting other elements into another crystal's structure, and relaxing or resizing it with learned potentials"}, "ground_state": {"method": "r²SCAN", "program": "dft", "energy_above_hull_meV_per_atom": 0, "band_gap_eV": 0.0, "magnetic_order": "ferromagnetic"}, "notes_on_the_results": {"notes": ["The valence and conduction bands overlap, by at least 0.45 eV.", "It is a half-metal in HSE06: the minority spin has a gap of 1.74 eV, with the Fermi level about 0.2 eV above the gap's lower edge.", "In r²SCAN it is a half-metal too."]}, "run_times": {"this_property": ["HSE06 single point with band energies, 2 runs (14 atoms, 4×4×4 k-mesh, bands at 2 k-points, spin-polarised): 4.0 to 4.5 min each on 16 vCPUs (AMD EPYC).", "PBEsol+U single point, 6 runs (14 atoms, 2×2×2 k-mesh, spin-polarised): 10 to 13 s each on 4 vCPUs (AMD EPYC), summing to 70 s.", "PBEsol+U search for the lowest filling of the orbitals (14 atoms, 2×2×2 k-mesh, spin-polarised, light settings): 8 s on 4 vCPUs (AMD EPYC).", "Together these used 2.3 vCPU-hours."]}}